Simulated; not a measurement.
{"formula": "Ba3As2", "space_group": "I-42d", "property": "orbital make-up of the electronic states", "method": {"name": "r²SCAN+rVV10, with Löwdin's projections of the states", "program": "our DFT code", "known_error": "In our tests on 61 crystals, our DFT code and VASP agreed within 0.05 eV on a centre and 1 point on a share nine times in ten, but another choice of orbitals often changes a share by 10 to 60% of itself, and typically moves a centre by 0.1 eV, or by 0.3 for an early metal's d and 0.7 for a metal's p."}, "notes": ["Our DFT code projects the states on free atoms' orbitals, made orthogonal by Löwdin's method, and our own script averages over energy, so counts and shares are approximate.", "A shell's centre is the mean energy of the middle 80% of its filled states, over all its element's atoms, and its marks are the means around their 10% and 90% points. Its count includes its share of the bonds, so a formally empty shell has one too.", "Energies are from the valence-band top, and states are counted down to −17 eV. A shell may have gaps between its marks, so its centre is a mean and needn't be a level. Weight in a distant band can pull a mark far out, and the centre too.", "The shares of the highest filled and the lowest empty state are means over any states that are degenerate with them. Those within 0.3 eV can differ, since a flatter band nearby can outweigh that state.", "The rest of the states lies in shells that aren't named, such as most elements' outer s, or in no orbital, as between the atoms. Most metals' empty p shells aren't projected on, so their neighbours' counts and shares take in part of that weight.", "The empty d shell of Ba is projected on for the shares, and not for the counts.", "The d shell of Ba is wide enough to take in part of the neighbours' states, so its weight in the filled states can be too high.", "These states are calculated without spin–orbit coupling, which would split Ba 5p."], "caution": "The crystal's structure or ground state is in some doubt; see the notes after the results.", "values": {"filled_shells": {"Ba 5p": {"electrons_per_atom": 6.0, "centre_eV": -13.27, "lower_mark_eV": -13.8, "upper_mark_eV": -12.8}, "As 4s": {"electrons_per_atom": 1.8, "centre_eV": -8.87, "lower_mark_eV": -9.8, "upper_mark_eV": -8.7}, "As 4p": {"electrons_per_atom": 5.0, "centre_eV": -0.93, "lower_mark_eV": -1.7, "upper_mark_eV": -0.3}}, "shares_within_0.3_eV_of_the_valence_band_top_percent": {"As 4p": 76, "Ba 5d": 19, "the rest": 5}, "shares_within_0.3_eV_of_the_conduction_band_bottom_percent": {"Ba 5d": 58, "As 4p": 14, "As 4s": 2, "the rest": 26}, "shares_of_the_highest_filled_state_percent": {"As 4p": 80, "Ba 5d": 15, "the rest": 5}, "shares_of_the_lowest_empty_state_percent": {"Ba 5d": 49, "As 4p": 12, "As 4s": 5, "the rest": 34}}, "structure": {"cell": {"a": 9.971, "c": 29.869}, "sites": [["Ba", "16e", 0.0645, 0.1852, 0.0655], ["Ba", "16e", 0.0701, 0.1879, 0.3912], ["Ba", "16e", 0.0846, 0.1614, 0.7321], ["As", "8c", 0, 0, 0.1652], ["As", "8d", 0.3787, 0.25, 0.125], ["As", "16e", 0.139, 0.2407, 0.2885]], "relaxed_in": "r²SCAN+rVV10", "starting_structure": "a guess, made by putting other elements into another crystal's structure, and relaxing or resizing it with learned potentials"}, "ground_state": {"method": "r²SCAN+rVV10", "program": "our DFT code", "energy_above_hull_meV_per_atom": 0, "magnetic_order": "none"}, "notes_on_the_results": {"notes": ["The highest energy at which Ba 5p holds most of the states is −12.83 eV, and the next band begins 3.50 eV above that.", "The remaining notes are on the crystal's structure and ground state.", "An estimate puts this formula's other structure higher. It rests on a stored DFT result in our DFT code's r²SCAN, shifted by a fit to the scale of our DFT code's r²SCAN+rVV10. Only the shift depends on a structure that a learned potential relaxed.", "In r²SCAN+rVV10, a gap as narrow as this crystal's is often half the real one, or less."]}, "run_times": {"this_property": ["Our DFT code, r²SCAN+rVV10 single point with density of states, 2 runs (40 atoms, 3×3×3 k-mesh, 6×6×6 k-mesh for the density of states): 6.5 to 9.7 min each on 16 vCPUs.", "Of these, the runs added for the analysis of the shells (methods run: r²SCAN+rVV10) used 2.6 vCPU-hours.", "Of these, the runs added for the analysis of the band edges (methods run: r²SCAN+rVV10) used 1.7 vCPU-hours.", "A calculation may also rest on runs that weren't added for it."]}}